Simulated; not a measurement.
{"material": "amorphous Si₅₈Ta₂₈Al₁₄ oxynitride with 22% N", "family": "silicate, aluminate and oxynitride glasses", "design": {"Al": 14, "Mg": 0, "Sr": 0, "La": 0, "Y": 0, "Sc": 0, "Ta": 28, "Ti": 0, "nitrogen": 22}, "nominal_atomic_percent": {"Si": 20.25, "Ta": 9.77, "Al": 4.89, "O": 50.77, "N": 14.32}, "method": "One small cell of this glass, which a learned potential quenched from the melt. r²SCAN in the DFT code relaxed the atoms without spin, in a cell whose volume the potential had set, and HSE06 was run on the result. A gap lies between a cell's highest filled and lowest empty levels at Γ, so tail and defect states count. The formation energy is from the elements' crystals and O₂ and N₂ molecules, with no correction. The quench is many orders of magnitude faster than any real melt's, and the glass has no hydrogen or pores, so a deposited film may be denser or lighter. This composition may crystallise, unmix or lose nitrogen when it is really melted.", "check_against_measurements": "None of these values has been checked against measurements.", "atoms_in_the_cell": {"Al": 4, "N": 12, "O": 42, "Si": 17, "Ta": 8}, "shows_crystalline_order": false, "formation_energy_ev_per_atom": -2.437, "r2scan_gap_ev": 3.157, "hse06_gap_ev": 4.1, "relaxation": {"converged": true, "steps": 8, "energy_change_ev": -0.243, "largest_force_left_ev_per_angstrom": 0.02}, "structure_from_the_learned_potential": {"cubic_cell_side_angstrom": 10.587, "positions_angstrom": {"Al": [[6.126, 3.371, 4.264], [1.387, 9.675, 5.077], [6.397, 8.677, 5.828], [5.113, 6.177, 2.743]], "N": [[0.898, 7.2, 0.328], [2.018, 7.966, 5.285], [0.633, 4.732, 0.994], [8.423, 0.624, 4.482], [9.005, 9.909, 6.55], [7.365, 2.776, 2.978], [1.712, 5.287, 5.862], [0.66, 5.577, 8.619], [8.737, 7.216, 9.185], [7.463, 9.606, 10.277], [5.419, 0.172, 3.482], [2.049, 3.483, 3.481]], "O": [[7.628, 2.017, 10.183], [5.948, 7.716, 2.493], [6.337, 7.444, 7.064], [5.204, 8.671, 9.024], [8.595, 0.56, 1.82], [9.836, 9.265, 0.17], [2.69, 0.158, 4.579], [10.469, 9.39, 4.248], [9.717, 0.415, 8.784], [4.562, 2.559, 4.797], [4.673, 8.784, 5.254], [3.625, 4.045, 7.09], [2.273, 1.894, 0.959], [3.353, 8.574, 3.007], [5.701, 5.992, 9.364], [10.085, 2.321, 2.923], [1.68, 9.976, 10.5], [5.586, 0.819, 9.287], [0.371, 6.504, 3.637], [8.754, 7.368, 1.3], [1.892, 1.406, 8.848], [8.23, 2.006, 6.889], [3.676, 0.652, 6.984], [3.815, 6.88, 7.747], [6.232, 4.921, 3.276], [4.595, 5.595, 1.194], [7.749, 8.533, 4.69], [4.055, 6.348, 4.147], [0.407, 8.739, 8.509], [7.053, 4.776, 0.774], [10.174, 6.916, 6.184], [4.879, 9.923, 0.627], [6.386, 3.154, 8.158], [8.919, 5.032, 2.515], [1.054, 10.496, 6.787], [1.747, 2.329, 6.281], [6.377, 10.548, 6.191], [5.216, 3.386, 10.322], [6.854, 3.914, 5.702], [2.779, 5.196, 9.728], [8.572, 4.601, 7.58], [0.006, 1.491, 0.261]], "Si": [[5.558, 4.969, 0.073], [8.591, 1.598, 3.091], [8.982, 9.581, 4.797], [5.339, 7.209, 8.312], [2.174, 1.114, 7.283], [1.52, 1.022, 10.394], [7.505, 3.471, 7.067], [7.917, 0.639, 6.119], [5.823, 9.896, 9.879], [8.494, 8.227, 10.499], [1.291, 5.648, 10.25], [6.15, 2.328, 9.507], [3.506, 7.832, 4.505], [0.691, 8.716, 10.161], [0.911, 6.667, 5.213], [10.257, 9.977, 7.679], [7.479, 4.329, 2.288]], "Ta": [[9.56, 6.198, 7.885], [4.984, 9.31, 2.377], [10.233, 6.279, 1.918], [2.649, 3.655, 5.284], [1.018, 3.01, 1.993], [8.82, 0.597, 10.524], [4.451, 0.546, 5.081], [2.607, 5.442, 7.76]]}}, "structure_relaxed_by_dft": {"cubic_cell_side_angstrom": 10.587, "positions_angstrom": {"Al": [[6.115, 3.369, 4.255], [1.417, 9.675, 5.085], [6.43, 8.673, 5.821], [5.138, 6.215, 2.734]], "N": [[0.894, 7.227, 0.359], [2.049, 7.965, 5.295], [0.617, 4.743, 1.011], [8.462, 0.616, 4.494], [9.023, 9.884, 6.559], [7.38, 2.786, 3.004], [1.764, 5.284, 5.861], [0.635, 5.566, 8.627], [8.75, 7.211, 9.127], [7.442, 9.577, 10.272], [5.427, 0.224, 3.49], [2.005, 3.479, 3.49]], "O": [[7.578, 1.961, 10.158], [5.957, 7.78, 2.53], [6.375, 7.44, 7.057], [5.199, 8.637, 9.018], [8.536, 0.592, 1.812], [9.815, 9.285, 0.15], [2.73, 0.151, 4.578], [10.504, 9.384, 4.249], [9.715, 0.452, 8.773], [4.532, 2.587, 4.815], [4.71, 8.8, 5.234], [3.554, 3.954, 7.173], [2.257, 1.962, 0.917], [3.365, 8.606, 3.012], [5.737, 5.967, 9.344], [10.068, 2.338, 2.885], [1.676, 10.008, 10.55], [5.532, 0.788, 9.276], [0.419, 6.507, 3.627], [8.766, 7.359, 1.268], [1.845, 1.435, 8.847], [8.235, 1.992, 6.899], [3.653, 0.711, 6.973], [3.871, 6.816, 7.697], [6.223, 4.919, 3.268], [4.643, 5.634, 1.181], [7.781, 8.527, 4.686], [4.076, 6.37, 4.132], [0.455, 8.785, 8.533], [7.073, 4.753, 0.776], [10.209, 6.921, 6.179], [4.853, 9.902, 0.628], [6.328, 3.105, 8.124], [8.915, 5.043, 2.549], [1.05, 10.503, 6.775], [1.655, 2.326, 6.264], [6.395, 10.555, 6.188], [5.21, 3.384, 10.325], [6.843, 3.879, 5.701], [2.765, 5.254, 9.752], [8.537, 4.561, 7.595], [10.563, 1.498, 0.306]], "Si": [[5.582, 4.967, 0.066], [8.583, 1.591, 3.104], [9.019, 9.56, 4.812], [5.372, 7.185, 8.294], [2.15, 1.134, 7.281], [1.477, 1.042, 10.391], [7.492, 3.441, 7.069], [7.953, 0.622, 6.136], [5.793, 9.868, 9.877], [8.51, 8.209, 10.451], [1.26, 5.688, 10.252], [6.101, 2.303, 9.491], [3.532, 7.845, 4.509], [0.692, 8.744, 10.185], [0.936, 6.666, 5.214], [10.267, 9.994, 7.696], [7.475, 4.33, 2.294]], "Ta": [[9.561, 6.147, 7.854], [4.982, 9.344, 2.393], [10.218, 6.278, 1.928], [2.622, 3.617, 5.279], [0.994, 3.01, 1.971], [8.794, 0.58, 10.527], [4.492, 0.54, 5.089], [2.648, 5.396, 7.796]]}}, "run_times": ["a learned potential's quench at 7 K/ps in LAMMPS, 4 melts to a run, 4 runs (398 to 401 atoms): 2,659 to 3,710 s each on 4 vCPUs (AMD EPYC, Intel Xeon).", "a learned potential's quench of 6 small cells in LAMMPS (83 atoms): 205 s on 4 vCPUs (AMD EPYC).", "r²SCAN relaxation, 6 runs (80 to 83 atoms): 44 to 97 s each on 16 vCPUs (Intel Xeon).", "r²SCAN single point, 6 runs (80 to 83 atoms): 6 to 22 s each on 16 vCPUs (Intel Xeon).", "HSE06 single point, 6 runs (80 to 83 atoms): 16 to 48 s each on 16 vCPUs (Intel Xeon)."]}